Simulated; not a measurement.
{"reaction": "Ru(tmm)(CO)2 + Si(OH)2(OSiH3)2 → RuH(OSi(OH)(OSiH3)2)(tmm)(CO)2", "site": "Si(OH)2(OSiH3)2 stands for a geminal silanol. The surface is silica.", "fragment": "Ru(tmm)(CO)2 is a fragment of the precursor Ru(tmm)(CO)3, and the cost of making it is left out.", "what": "Oxidative addition.", "abbreviations": {"tmm": "trimethylenemethane, C4H6"}, "about": "In area-selective deposition, unwanted growth often starts at a few sites or flaws of the surface that should stay bare. This is one first reaction at such a site, of a precursor, a fragment of one, an inhibitor, a co-reactant or a by-product. The second reactant is a small molecule that stands for one site of a surface, and its other groups only cap the bonds that would go on into the solid. It's free in the gas, so it lacks the solid's stiffness, crowding and neighbouring sites, and a cap that bends round and binds can set a value or a trend. Each molecule is taken as a monomer, though some dimerise, as many of Al's do. The entropies and rates are those of two free molecules, so they don't give a chance of sticking to a surface. The reaction was listed by rule, so the same pair may react faster in another way, and its molecules may never have been made. A complex may be held by a cap, and needn't be the lowest. Formulas show which atoms were joined at the start, and no multiple bonds.", "method": {"program": "PySCF 2.15.1, in Gaussian basis sets with density fitting. Elements beyond Kr have scalar-relativistic core potentials, and lighter ones no relativity.", "search": "The learned potential OrbMol-v2 searched each molecule's shapes, conformers and spins. It sought the path from random guesses with the bonds half made, and by drawing the free molecules together, and followed each saddle down on both sides. Isomers of one complex are taken to interconvert freely.", "structures": "The lowest few forms of each molecule and the lowest path's saddles were relaxed in ωB97X-D3(BJ), in def2-TZVP with def2-SVP on C and H. So were that path's intermediates, and the reactants' complex and the deepest one where the potential binds them by over 34 kJ/mol, in one whole spin. That functional also gave the harmonic vibrations (by finite differences), the dipoles, the Mayer bond orders and the Hirshfeld charges, whose free atoms are spherical, spin-restricted Hartree–Fock ones."}, "no_result": "No minimum was found in which RuH(OSi(OH)(OSiH3)2)(tmm)(CO)2 stays as it's written. In ωB97X-D3(BJ) the lowest of its 3 starts relaxed to a form in which a new C–H bond has formed and a ligand has left the Ru. So no path was sought.", "run_times": ["search over shapes, conformers and spins, with the learned potential OrbMol-v2, 2 runs (15 atoms): 71 to 82 s each on 4 vCPUs (AMD EPYC).", "ωB97X-D3(BJ) relaxations and vibrations, and single points in four functionals, in PySCF, 2 runs (15 atoms): 1,134 to 1,181 s each on 8 vCPUs (AMD EPYC).", "search over shapes, conformers and spins, with the learned potential OrbMol-v2 (30 atoms): 316 s on 16 vCPUs (AMD EPYC).", "ωB97X-D3(BJ) relaxations and vibrations, and single points in four functionals, in PySCF (30 atoms): 2,517 s on 32 vCPUs (AMD EPYC)."]}